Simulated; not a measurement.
{"formula": "NiVSe2", "space_group": "P2_1/c", "property": "orbital make-up of the electronic states", "method": {"name": "r²SCAN+rVV10, with Löwdin's projections of the states", "program": "our DFT code", "known_error": "In our tests on 61 crystals, our DFT code and VASP agreed within 0.05 eV on a centre and 1 point on a share nine times in ten, but another choice of orbitals often changes a share by 10 to 60% of itself, and typically moves a centre by 0.1 eV, or by 0.3 for an early metal's d and 0.7 for a metal's p."}, "notes": ["Our DFT code projects the states on free atoms' orbitals, made orthogonal by Löwdin's method, and our own script averages over energy, so counts and shares are approximate.", "A shell's centre is the mean energy of the middle 80% of its filled states, over all its element's atoms, and its marks are the means around their 10% and 90% points. Its count includes its share of the bonds, so a formally empty shell has one too.", "Energies are from the valence-band top, and states are counted down to −12 eV, or −17 for V 3d and Se 4p. A shell may have gaps between its marks, so its centre is a mean and needn't be a level. Weight in a distant band can pull a mark far out, and the centre too.", "The shares of the highest filled and the lowest empty state are means over any states that are degenerate with them. Those within 0.3 eV can differ, since a flatter band nearby can outweigh that state.", "The rest of the states lies in shells that aren't named, such as most elements' outer s, or in no orbital, as between the atoms. Most metals' empty p shells aren't projected on, so their neighbours' counts and shares take in part of that weight.", "These states are calculated without spin–orbit coupling, which would split Se 4p.", "The remaining notes are on the crystal's structure and ground state.", "r²SCAN+rVV10 can choose the wrong magnetic order, or give one to a crystal that really has none."], "caution": "The crystal's structure or ground state is in some doubt; see the notes after the results.", "values": {"filled_shells": {"Ni 3d": {"electrons_per_atom": 8.8, "centre_eV": -2.23, "lower_mark_eV": -4.3, "upper_mark_eV": -0.7}, "V 3d": {"electrons_per_atom": 3.9, "centre_eV": -2.15, "lower_mark_eV": -5.4, "upper_mark_eV": -0.4}, "Se 4p": {"electrons_per_atom": 4.5, "centre_eV": -3.92, "lower_mark_eV": -6.0, "upper_mark_eV": -1.2}}, "shares_within_0.3_eV_of_the_valence_band_top_percent": {"V 3d": 38, "Ni 3d": 32, "Se 4p": 27, "the rest": 3}, "shares_within_0.3_eV_of_the_conduction_band_bottom_percent": {"V 3d": 55, "Ni 3d": 22, "Se 4p": 19, "the rest": 3}, "shares_of_the_highest_filled_state_percent": {"Ni 3d": 38, "Se 4p": 32, "V 3d": 27, "the rest": 3}, "shares_of_the_lowest_empty_state_percent": {"V 3d": 62, "Ni 3d": 19, "Se 4p": 16, "the rest": 3}}, "structure": {"cell": {"a": 7.479, "b": 5.879, "c": 7.534, "beta": 118.45}, "sites": [["Ni", "4e", 0.1297, 0.1431, 0.0596], ["V", "4e", 0.0295, 0.527, 0.8191], ["Se", "4e", 0.2102, 0.7436, 0.1413], ["Se", "4e", 0.3108, 0.2441, 0.3986]], "relaxed_in": "r²SCAN+rVV10", "starting_structure": "a guess, made by putting other elements into a known structure and scaling its cell"}, "ground_state": {"method": "r²SCAN+rVV10", "program": "our DFT code", "energy_above_hull_meV_per_atom": 97, "magnetic_order": "antiferromagnetic"}, "notes_on_the_results": {"notes": ["The remaining notes are on the crystal's structure and ground state.", "Calculated moments can open a gap as narrow as this crystal's in one that is really a metal, as r²SCAN's do in TaSe₂, though a real gap may also be wider."]}, "run_times": {"this_property": ["Our DFT code, r²SCAN+rVV10 single point with density of states (16 atoms, 6×6×6 k-mesh, 810-point k-mesh for the density of states, spin-polarised): 4.1 min on 16 vCPUs (AMD EPYC)."]}}